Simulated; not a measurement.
{"material": "I4/mmm Mn₂Au(001) on P4₂/mnm MgTa₂O₆(100)", "family": "metals on semiconductors and insulators", "design": {"substrate": "MgTa2O6", "film": "Mn2Au", "fit": 1}, "method": "One abrupt interface between two stoichiometric slabs in vacuum, at 0 K, with the film strained to the substrate. Indices are on the axes of each space group's standard setting. Each crystal was relaxed beforehand in r²SCAN+rVV10 in VASP. The learned potential PET-MAD ranked its faces and endings, and with D3 chose the arrangement, and but for magnetic metals and some other magnets set the film's thinning and inner displacements and each slab's far face, which DFT holds as they are. r²SCAN+rVV10 in our DFT code (PAW, 480 eV, dipole correction) relaxed up to 6 Å on each side of the interface, and the same atoms of each slab alone, for up to three pairs of endings. The values are those of the pair with the highest work of separation less the cost of its two cuts, which is the potential's less what the bare slabs gain in DFT. Band edges are those of the unstrained bulk crystals in HSE06, plus any spin–orbit shift from r²SCAN in VASP, lined up by the atoms' potentials in each slab's middle, and followed to the interface along any field there.", "check_against_measurements": {"summary": "The barriers were compared with published measurements on 249 pairs, whatever face was measured and with a pair's two barriers related by its measured gap, and were 0.45 eV off for electrons and 0.53 for holes (root mean square), with the largest misses on wide gaps. Their differences between two substrates under one metal beat predicting none, though for electrons only narrowly without the gaps of over 5 eV, but those between two metals on one substrate didn't: they were 0.44 eV off against 0.38, though 70% of those measured at 0.2 eV or more had the right sign. The works were compared with those of 62 pairs, mostly from liquid drops on ceramics or glass and then raised by 28% (the median by which the solid metals' calculated surface energies exceed their liquids' measured surface tensions), and were 0.76 J/m² too high on average, most of all on nitrides, SiC and diamond, and their differences were worse than predicting none (1.04 against 0.54 J/m²). The dipole is unchecked. Where two metals' barriers were calculated to differ by 0.65 eV or more, the measured difference was typically a third of that, so a ranking of metals is the calculation's, and may not hold in real contacts. The 25 electron barriers that were calculated at 0.6 eV or less, with 1.5 eV or more for holes, were 0.5 eV too low on average. About a fifth of the library was added after this comparison: most of its magnets, ordered alloys and semimetals, every crystal of over 24 atoms, and those with Pr, Nd or a noble gas. Eleven electron barriers with those metals, seven of them Cr's, were then 0.77 eV off, or 0.43 without Cr on BN, which was 2.2 eV too low. Three more were stopped unfinished.", "properties": {"electron barrier": {"bar": "missed, with an error in a change of substrate of 0.63 eV, against a bar of 0.40 and 1.31 for predicting no change", "least_change_taken_as_resolved": "0.65 eV"}, "hole barrier": {"bar": "missed, with an error in a change of substrate of 0.80 eV, against a bar of 0.40 and 1.71 for predicting no change", "least_change_taken_as_resolved": "0.8 eV"}}, "failed": {"a barrier's change between two metals on one substrate": "an error of 0.44 eV, against a bar of 0.40 and 0.38 for predicting no change", "work of separation": "an error in a change of 1.04 J/m², against a bar of 0.45 and 0.54 for predicting no change"}}, "known_limit": "Against measurements of liquid metals on crystals with a gap, this method's works of separation did worse than predicting no change. They are those of ideal, clean faces, and can be many times the measured ones, above all on diamond, SiC and nitrides.", "warnings": ["r²SCAN often makes a magnetic metal's moments too large, as it may Mn₂Au's.", "Nothing tests how far the two crystals would react in time, or whether this interface could be grown. Other faces, endings or oxygen contents can give very different values."], "substrate": {"formula": "MgTa2O6", "space_group": "P4_2/mnm", "lattice_lengths_A": [4.706, 4.706, 9.176], "face": "(100)", "cells_in_the_ending": 1, "outer_planes_before_relaxing": "O₃, MgTa₂ at 1.0 Å, O₃ at 1.9 Å, O₃ at 2.4 Å", "on_the_relaxed_bare_face": "each element's outermost atom lies at a depth of 0.0 Å for O, 1.0 Å for Mg and 1.1 Å for Ta", "hse06_gap_eV": 4.44, "r2scan_rvv10_gap_without_spin_orbit_coupling_eV": 3.41, "spin_orbit_coupling_included": true, "bare_ionisation_energy_eV": 9.03, "bare_electron_affinity_eV": 4.59}, "film": {"formula": "Mn2Au", "space_group": "I4/mmm", "lattice_lengths_A": [3.306, 3.306, 8.453], "face": "(001)", "cells_in_the_ending": 1, "outer_planes_before_relaxing": "Mn, Mn at 1.4 Å, Au at 2.8 Å", "on_the_relaxed_bare_face": "each element's outermost atom lies at a depth of 0.0 Å for Mn and 2.8 Å for Au", "space_group_note": "The group is that without the spins. The cell was relaxed in a magnetic order of lower symmetry.", "note": "The lattice lengths are the unstrained crystal's, and the bare levels the strained film's.", "bare_work_function_eV": 3.95}, "fit": "4 cells of Mn₂Au(001) on 1 of MgTa₂O₆(100), with [1-10] along [010], in 43.2 Å² and 108 atoms; the film is strained by +0.6% and −1.9% in the plane and +0.7% along its normal", "values": {"electron_barrier_eV": 0.65, "hole_barrier_eV": 3.79, "work_of_separation_J_per_m2": 1.04, "shortest_distance_across_A": 1.87, "interface_dipole_eV": -1.28}, "standard_errors": {}, "definitions": {"electron_barrier_eV": "The substrate's conduction edge less the Fermi level.", "hole_barrier_eV": "The Fermi level less the substrate's valence edge.", "work_of_separation_J_per_m2": "The energy to part the interface into two relaxed slabs, with the film still strained.", "shortest_distance_across_A": "The shortest distance between an atom of the substrate and one of the film.", "interface_dipole_eV": "How far joining raises the film's levels against the substrate's, from where a common vacuum level puts them."}, "search": ["the learned potential PET-MAD, with D3's dispersion, relaxed 32 placings of 2 pairs of endings, and has a work of separation of 2.20 J/m² for this one", "MgTa₂O₆ ends, before relaxing and in one cell of its face, in O₃, MgTa₂ at 1.0 Å, O₃ at 1.9 Å, O₃ at 2.4 Å", "Mn₂Au ends, before relaxing and in one cell of its face, in Mn, Mn at 1.4 Å, Au at 2.8 Å", "the potential has no spin, and was given V in place of Mn", "in the search, magnetic Mn₂Au kept its bulk's structure throughout"], "other_endings": ["in the same DFT with Mn₂Au ending in Au, Mn at 1.4 Å, Mn at 2.8 Å, which ranks 0.41 J/m² behind: electron barrier 0.41 eV, hole barrier 4.04 eV, dipole −0.36 eV and work of separation 0.63 J/m², with a bare work function of 4.64 eV for Mn₂Au and Au–O nearest across (its joined cell's furthest atom, of O, moved 0.56 Å)"], "bonding": "shortest distance across 1.87 Å (Mn–O, the film's atom first); contacts within 1.17 times their covalent radii and 0.7 Å of both atoms' shortest: Mn–O 11.6 per nm² at 1.87–2.34 Å, Mn–Ta 4.6 per nm² at 2.69–3.54 Å", "magnetism": ["bulk Mn₂Au is antiferromagnetic, with 4.0 µB on Mn, which came lowest from 8 collinear starts in VASP's r²SCAN before it was relaxed, by 216 meV for each magnetic atom; longer and non-collinear orders weren't tried, and the real crystal's may differ", "in our DFT code's spheres, which differ from VASP's, its magnetic atoms nearest the interface have 3.0 to 3.6 µB on Mn, against 4.2 µB on Mn at the bare face; inside the slab they have 3.9 to 4.0 µB on Mn", "Mn₂Au's cells are counted as magnetic ones, and its slab's moments needn't cancel", "with spins started as in the bulk, the joined cell has −3.0 µB, and its parts 0.7"], "moments_of_the_structures_atoms_bohr_magnetons": [0.0, 0.0, 0.0, -0.0, -0.0, -0.0, 0.0, 0.0, 0.0, -0.0, 0.0, 0.0, -0.0, -0.0, -0.0, 0.0, -0.0, -0.0, 0.0, 0.0, 0.0, -0.0, -0.0, -0.0, 0.0, -0.0, -0.0, 0.0, 0.0, -0.0, -0.0, -0.0, -0.0, -0.0, -0.0, -0.0, -0.0, -0.0, -0.0, -0.0, -0.0, -0.0, -0.0, -0.0, -0.0, -0.0, 0.0, -0.0, -0.0, -0.0, -0.0, 0.0, -0.0, -0.0, -0.0, -0.0, -0.0, -0.0, -0.01, -0.0, 0.0, -0.01, -0.02, 0.01, -0.0, 0.0, 0.0, -0.08, -0.13, -0.01, 0.04, 0.01, -0.08, -4.02, 3.96, -0.0, -3.94, 3.88, -0.01, -4.01, 3.45, -0.08, -4.02, 3.96, -0.01, -3.95, 3.91, -0.02, -3.93, 3.63, -0.08, -4.02, 3.96, -0.0, -3.93, 3.9, 0.01, -4.02, 3.01, -0.08, -4.02, 3.96, -0.01, -3.93, 3.9, -0.01, -4.06, 3.33], "structure": {"cell_A": [[4.706, 0.0, 0.0], [0.0, 9.176, 0.0], [0.0, 0.0, 44.8]], "symbols": "O O O Mg Ta Ta O O O O O O Mg Ta Ta O O O O O O Mg Ta Ta O O O O O O Mg Ta Ta O O O O O O Mg Ta Ta O O O O O O Mg Ta Ta O O O O O O Mg Ta Ta O O O O O O Mg Ta Ta O O O Au Mn Mn Au Mn Mn Au Mn Mn Au Mn Mn Au Mn Mn Au Mn Mn Au Mn Mn Au Mn Mn Au Mn Mn Au Mn Mn Au Mn Mn Au Mn Mn", "substrate_atoms": 72, "positions_from_the_learned_potential_A": [[2.82, 6.27, 6.84], [2.83, 2.91, 6.84], [3.13, 9.18, 6.97], [2.35, 4.59, 7.81], [2.46, 1.53, 7.94], [2.46, 7.65, 7.94], [1.21, 9.17, 8.56], [1.24, 2.95, 8.8], [1.24, 6.23, 8.8], [3.69, 7.59, 9.35], [3.69, 1.59, 9.35], [3.74, 4.59, 9.39], [0.04, 9.17, 10.23], [0.01, 6.11, 10.26], [0.01, 3.07, 10.26], [0.9, 4.59, 11.15], [0.94, 1.61, 11.19], [0.94, 7.57, 11.2], [3.28, 6.2, 11.67], [3.28, 2.98, 11.67], [3.24, 0.0, 11.72], [2.35, 4.59, 12.61], [2.35, 1.54, 12.61], [2.35, 7.64, 12.61], [1.46, 0.0, 13.51], [1.4, 2.98, 13.56], [1.4, 6.19, 13.56], [3.76, 7.57, 14.02], [3.76, 1.6, 14.02], [3.81, 4.59, 14.07], [0.0, 0.0, 14.97], [0.0, 6.13, 14.97], [0.0, 3.05, 14.97], [0.9, 4.59, 15.86], [0.95, 1.6, 15.92], [0.95, 7.57, 15.92], [3.3, 6.19, 16.37], [3.3, 2.98, 16.37], [3.25, 0.0, 16.42], [2.35, 4.59, 17.32], [2.35, 1.54, 17.32], [2.35, 7.64, 17.32], [1.46, 0.0, 18.22], [1.4, 2.98, 18.27], [1.4, 6.19, 18.27], [3.76, 7.57, 18.72], [3.76, 1.6, 18.72], [3.81, 4.59, 18.78], [0.0, 0.0, 19.67], [0.0, 6.13, 19.67], [0.0, 3.05, 19.67], [0.9, 4.61, 20.58], [0.97, 1.59, 20.56], [1.05, 7.59, 20.56], [3.41, 6.2, 21.2], [3.29, 3.02, 21.1], [3.51, 9.17, 21.44], [2.32, 4.61, 22.1], [2.23, 1.72, 22.09], [2.36, 7.68, 21.93], [1.42, 9.17, 22.76], [1.18, 2.98, 22.93], [1.41, 6.29, 22.98], [3.58, 7.59, 23.75], [3.45, 1.84, 23.6], [3.7, 4.57, 23.64], [4.41, 0.16, 23.56], [4.66, 6.06, 24.23], [4.68, 2.99, 24.77], [1.16, 4.52, 25.08], [0.7, 1.15, 24.98], [0.86, 7.14, 25.86], [2.59, 7.57, 37.96], [0.24, 7.57, 36.53], [2.59, 7.57, 35.14], [0.24, 7.57, 33.71], [2.59, 7.57, 32.27], [0.24, 7.57, 30.89], [2.59, 7.57, 29.45], [0.24, 7.57, 28.02], [2.59, 7.57, 26.63], [2.59, 2.99, 37.96], [0.24, 2.99, 36.53], [2.59, 2.99, 35.14], [0.24, 2.99, 33.71], [2.59, 2.99, 32.27], [0.24, 2.99, 30.89], [2.59, 2.99, 29.45], [0.24, 2.99, 28.02], [2.59, 2.99, 26.63], [0.24, 0.69, 37.96], [2.59, 0.69, 36.53], [0.24, 0.69, 35.14], [2.59, 0.69, 33.71], [0.24, 0.69, 32.27], [2.59, 0.69, 30.89], [0.24, 0.69, 29.45], [2.59, 0.69, 28.02], [0.24, 0.69, 26.63], [0.24, 5.28, 37.96], [2.59, 5.28, 36.53], [0.24, 5.28, 35.14], [2.59, 5.28, 33.71], [0.24, 5.28, 32.27], [2.59, 5.28, 30.89], [0.24, 5.28, 29.45], [2.59, 5.28, 28.02], [0.24, 5.28, 26.63]], "relaxed_positions_A": [[2.82, 6.27, 6.84], [2.83, 2.91, 6.84], [3.13, 9.18, 6.97], [2.35, 4.59, 7.81], [2.46, 1.53, 7.94], [2.46, 7.65, 7.94], [1.21, 9.17, 8.56], [1.24, 2.95, 8.8], [1.24, 6.23, 8.8], [3.69, 7.59, 9.35], [3.69, 1.59, 9.35], [3.74, 4.59, 9.39], [0.04, 9.17, 10.23], [0.01, 6.11, 10.26], [0.01, 3.07, 10.26], [0.9, 4.59, 11.15], [0.94, 1.61, 11.19], [0.94, 7.57, 11.2], [3.28, 6.2, 11.67], [3.28, 2.98, 11.67], [3.24, 0.0, 11.72], [2.35, 4.59, 12.61], [2.35, 1.54, 12.61], [2.35, 7.64, 12.61], [1.46, 0.0, 13.51], [1.4, 2.98, 13.56], [1.4, 6.19, 13.56], [3.76, 7.57, 14.02], [3.76, 1.6, 14.02], [3.81, 4.59, 14.07], [0.0, 0.0, 14.97], [0.0, 6.13, 14.97], [0.0, 3.05, 14.97], [0.9, 4.59, 15.86], [0.95, 1.6, 15.92], [0.95, 7.57, 15.92], [3.3, 6.19, 16.37], [3.3, 2.98, 16.37], [3.25, 0.0, 16.42], [2.35, 4.59, 17.32], [2.35, 1.54, 17.32], [2.35, 7.64, 17.32], [1.46, 0.0, 18.22], [1.4, 2.98, 18.27], [1.4, 6.19, 18.27], [3.76, 7.57, 18.72], [3.76, 1.6, 18.72], [3.81, 4.59, 18.78], [0.0, 0.0, 19.67], [0.0, 6.13, 19.67], [0.0, 3.05, 19.67], [0.91, 4.61, 20.55], [0.96, 1.62, 20.6], [0.99, 7.59, 20.59], [3.36, 6.22, 21.13], [3.31, 3.0, 21.11], [3.31, 9.2, 21.17], [2.35, 4.61, 22.04], [2.27, 1.69, 22.14], [2.38, 7.74, 21.93], [1.42, 9.19, 22.88], [1.29, 3.03, 22.97], [1.44, 6.2, 22.93], [3.65, 7.63, 23.54], [3.61, 1.66, 23.58], [3.7, 4.6, 23.62], [4.71, 0.03, 24.24], [4.72, 6.17, 24.17], [4.52, 3.09, 24.71], [1.0, 4.58, 25.3], [0.74, 1.53, 25.34], [0.88, 7.45, 25.37], [2.29, 8.12, 38.15], [-0.06, 8.12, 36.71], [2.29, 8.12, 35.33], [-0.06, 8.12, 33.89], [2.29, 8.12, 32.46], [-0.15, 8.13, 31.1], [2.15, 8.11, 29.67], [-0.26, 8.13, 28.24], [2.04, 8.04, 26.84], [2.29, 3.54, 38.15], [-0.06, 3.54, 36.71], [2.29, 3.54, 35.33], [-0.06, 3.54, 33.89], [2.29, 3.54, 32.46], [-0.12, 3.55, 31.08], [2.2, 3.53, 29.62], [-0.16, 3.55, 28.22], [2.38, 3.6, 26.6], [-0.06, 1.24, 38.15], [2.29, 1.24, 36.71], [-0.06, 1.24, 35.33], [2.29, 1.24, 33.89], [-0.06, 1.24, 32.46], [2.34, 1.24, 31.1], [0.02, 1.25, 29.71], [2.41, 1.24, 28.23], [0.07, 1.28, 27.07], [-0.06, 5.83, 38.15], [2.29, 5.83, 36.71], [-0.06, 5.83, 35.33], [2.29, 5.83, 33.89], [-0.06, 5.83, 32.46], [2.38, 5.82, 31.09], [0.08, 5.84, 29.66], [2.48, 5.81, 28.21], [0.13, 5.78, 26.84]], "largest_force_eV_per_A": 0.068}, "run_times": ["structure search with the learned potential PET-MAD and D3 (108 atoms): 164 s on 16 vCPUs (AMD EPYC).", "r²SCAN+rVV10 potentials and edges of a bulk crystal in our DFT code (18 atoms): 7 s on 16 vCPUs (AMD EPYC).", "HSE06 band edges of a bulk crystal in our DFT code (18 atoms): 15 s on 16 vCPUs (Intel Xeon).", "r²SCAN+rVV10 relaxation of a slab in our DFT code, 6 runs (36 to 108 atoms): 33 to 2,171 s each on 16 vCPUs (AMD EPYC, Intel Xeon).", "r²SCAN+rVV10 single point of a slab in our DFT code, 2 runs (108 atoms): 242 to 301 s each on 60 vCPUs (AMD EPYC).", "r²SCAN+rVV10 single point of a slab in our DFT code, 3 runs (36 to 72 atoms): 41 to 132 s each on 16 vCPUs (Intel Xeon)."]}